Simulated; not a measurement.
{"series": "Adsorption of SiH3(NMe2) on bixbyite Y₂O₃(111)", "what_changes": "how the surface is ended", "about": "These values are gathered from the members' own records, and the series may have further members that aren't given here. A pair of members is compared in the methods that have both. The methods disagree on it if two put it in opposite orders, each by more than any stated margin, and it's otherwise too close to tell if one is within that margin. Signs are counted likewise. A percentage is null where the mean size is within the margin. Agreement between methods doesn't show that they're right.", "quantities": [{"quantity": "adsorption energy, in eV", "methods_and_checks": ["Plane-wave PAW DFT, with one adsorbate in a periodic slab's cell. A learned potential proposed the poses, r²SCAN+rVV10 relaxed the best, and the other functionals took its lowest structure, which they relaxed again on metals and left as it was elsewhere, so another form may be lower in them. Each value is for the lowest structure found in which the adsorbate stays whole, counted from the clean slab and the free adsorbate, and is negative for binding. A member that reacted in every start, or in effect in its lowest structure, is missing. Reactions weren't searched for and no barrier was calculated, so a member with no remark on a lower product may be only metastable too. Members can also differ in their cell, as each one's coverage shows, and unlike surfaces in their slab's thickness and in how fully they're ended."], "members": [{"member": "bare bixbyite Y₂O₃(111)", "note": "0.5 per nm²; Si bonded to the surface's O at 1.72 Å; its class is unchecked against measurements", "r²SCAN+rVV10": -1.8, "rev-vdW-DF2": -1.46, "RPBE-D3": -1.31, "HSE06-D3": -2.0, "ωB97M-V": -1.84}, {"member": "fluorinated bixbyite Y₂O₃(111), with 3.1 bridging F per nm²", "note": "0.5 per nm²; Si bonded to the surface's O at 1.70 Å; its class is unchecked against measurements", "r²SCAN+rVV10": -1.48, "rev-vdW-DF2": -1.12, "RPBE-D3": -0.97, "HSE06-D3": -1.66, "ωB97M-V": -1.5}, {"member": "fluorinated bixbyite Y₂O₃(111), with 9.3 F per nm²", "note": "0.5 per nm²; N bonded to the surface's Y at 2.47 Å; its class is unchecked against measurements", "r²SCAN+rVV10": -1.16, "rev-vdW-DF2": -0.81, "RPBE-D3": -0.58, "HSE06-D3": -1.25, "ωB97M-V": -1.16}, {"member": "hydroxylated bixbyite Y₂O₃(111), with 3.1 bridging OH per nm²", "note": "0.5 per nm²; Si bonded to the surface's O at 1.68 Å; its class is unchecked against measurements", "r²SCAN+rVV10": -1.57, "rev-vdW-DF2": -1.2, "RPBE-D3": -1.08, "HSE06-D3": -1.77, "ωB97M-V": -1.56}], "agreement": {"margin": 0.05, "all methods": {"on_each_member's_sign": {"agree": 4, "disagree": 0}, "on_each_pair's_order": {"agree": 6, "disagree": 0}}, "rev-vdW-DF2 against r²SCAN+rVV10": {"on_each_member's_sign": {"agree": 4, "disagree": 0}, "on_each_pair's_order": {"agree": 6, "disagree": 0}, "mean_difference": 0.355, "mean_absolute_difference_as_percent_of_the_mean_size": 23.6, "mean_absolute_difference_in_changes_between_members_as_percent_of_their_mean_size": 5.0}, "RPBE-D3 against r²SCAN+rVV10": {"on_each_member's_sign": {"agree": 4, "disagree": 0}, "on_each_pair's_order": {"agree": 6, "disagree": 0}, "mean_difference": 0.517, "mean_absolute_difference_as_percent_of_the_mean_size": 34.4, "mean_absolute_difference_in_changes_between_members_as_percent_of_their_mean_size": 14.4}, "HSE06-D3 against r²SCAN+rVV10": {"on_each_member's_sign": {"agree": 4, "disagree": 0}, "on_each_pair's_order": {"agree": 6, "disagree": 0}, "mean_difference": -0.167, "mean_absolute_difference_as_percent_of_the_mean_size": 11.1, "mean_absolute_difference_in_changes_between_members_as_percent_of_their_mean_size": 17.4}, "ωB97M-V against r²SCAN+rVV10": {"on_each_member's_sign": {"agree": 4, "disagree": 0}, "on_each_pair's_order": {"agree": 6, "disagree": 0}, "mean_difference": -0.0125, "mean_absolute_difference_as_percent_of_the_mean_size": 1.2, "mean_absolute_difference_in_changes_between_members_as_percent_of_their_mean_size": 8.5}}}]}